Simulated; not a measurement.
{"property": "how strain changes a point defect's energies", "host": "SiGe ordered as zinc blende", "formula": "SiGe", "defect": "Mn on a site of Si", "symbol": "Mn_Si", "method": "Plane-wave PAW DFT, in a supercell of 256 sites with one k-point away from Γ, Gaussian smearing of 0.01 eV and no symmetry, at 0 K and without vibrations, dispersion or spin–orbit coupling. Each charge starts from its own lowest site, structure and spin, which a search of many sites, rebonded shapes and random moves had found in r²SCAN and HSE06, without strain. HSE06 relaxed the atoms to 0.005 eV/Å without strain, and to 0.01 at each strain of the series. DD-r²SCAN and r²SCAN each moved the atoms again, without strain. Each method has its own lattice and elastic constants, and its cutoff's middle is 390 eV in HSE06, 570 eV in DD-r²SCAN and 570 eV in r²SCAN. DD-r²SCAN is a dielectric-dependent global hybrid on r²SCAN, whose 7.7% of exact exchange is the inverse of r²SCAN's optical permittivity. G₀W₀ gives only the slope of the host's gap, on r²SCAN's orbitals and lattice and among 6×6×6 k-points. Each relaxed cell was searched for lower electronic states, with an open shell's net spin held. A strained one starts from the unstrained structure and magnetic order, so another form may come lower under strain. Dipoles come from the stress less the perfect supercell's, averaged over the defect's own symmetry. Charged formation energies have Kumagai and Oba's correction, with r²SCAN's static permittivity and its slope in the strain. Their dipoles take the band edge's own slope, in place of the program's estimated offset.", "known_error": "Against measurements, and as a share of their mean size, HSE06 missed the volumes of 12 dopants in Si, Ge, GaAs and diamond by 20% on average, the pressure shifts of 16 levels in Si, Ge, GaAs and InP by 19%, and the traceless dipoles of 6 defects in Si and diamond by 26%, with every clear sign right. Most of those levels' shifts are largely the band's own. No other host was checked, and so no oxide or nitride.", "definitions": "Strain and stress are positive in tension. The conventional cell's a lies along x and its b in the plane of x and y, and tensors are listed as xx, yy, zz, yz, xz and xy. The elastic dipole is minus the formation energy's slope in the strain, with the atoms' chemical potentials fixed. The relaxation volume is that energy's slope in the pressure, where 1 Å³ is 6.24 meV/GPa. It's the crystal's change of volume at a fixed number of sites. An atom's listed neighbours are only its nearest, and may leave out bonds that are over about a tenth longer. A charged defect's values depend on where its electrons go, and have the Fermi level tied to the valence band's top unless they name the conduction band. Where a strain splits either edge, dipoles and slopes take its mean, while the series takes the highest valence state and the lowest conduction one. Under biaxial strain the crystal is a film on the named plane with a free face, and under uniaxial stress a bar along the named direction with free sides, both by linear elasticity. Planes or directions that are alike in HSE06 are listed apart where another method tells them apart. They may be alike only by chance. Otherwise that method's state has less symmetry, or a slight distortion was averaged away in HSE06, and then which of them is singled out is arbitrary. Slopes are for the printed orientation under each equivalent plane or direction. The series takes at each sign the one that lowers the energy most, as if the defect could turn. Each charge is oriented and turned by itself, so the difference of two charges' printed slopes needn't be a level's.", "notes": ["By the search it can also take the charge +1, at which it wasn't strained.", "In DD-r²SCAN and r²SCAN the dipole of the charge 0 has other axes than in HSE06, so that state has turned or taken another distortion.", "At a biaxial strain of -1% in HSE06, the charge 0 may have changed its form, as its energy is 31 meV lower than the stresses account for.", "In DD-r²SCAN and r²SCAN the dipole of the charge -1 has other axes than in HSE06, so that state has turned or taken another distortion.", "At a biaxial strain of -1% in HSE06, the charge -1 may have changed its form, as its energy is 19 meV lower than the stresses account for.", "At a biaxial strain of +1% in HSE06, the charge -1 may have changed its form, as its energy is 34 meV lower than the stresses account for.", "At a uniaxial strain of -1% in HSE06, the charge -1 may have changed its form, as its energy is 17 meV lower than the stresses account for."], "host_crystal": {"space_group": "F-43m", "a_b_c_Å": {"HSE06": [5.551, 5.551, 5.551], "DD-r²SCAN": [5.538, 5.538, 5.538], "r²SCAN": [5.547, 5.547, 5.547]}, "volume_per_atom_Å3": {"HSE06": 21.38, "DD-r²SCAN": 21.24, "r²SCAN": 21.33}, "bulk_modulus_GPa": {"HSE06": 85, "DD-r²SCAN": 87, "r²SCAN": 84}, "elastic_constants_in_HSE06_GPa": {"C11": 150, "C12": 53, "C44": 76}, "band_gap_eV": {"HSE06": 1.1, "DD-r²SCAN": 1.08, "r²SCAN": 0.77}, "gap_under_pressure_meV_per_GPa": {"HSE06": -17.6, "DD-r²SCAN": -16.5, "r²SCAN": -17.6, "G₀W₀": -11.4}, "dipole_to_add_per_unit_charge_for_the_conduction_band_in_HSE06_eV": [-1.5, -1.5, -1.5, 0.0, 0.0, 0.0]}, "states": [{"charge": 0, "net_spin_μB": 3, "structure_in_HSE06": {"point_group_within_0.04_Å": "mm2", "in_words": "One Mn has 4 Ge at 2.47 to 2.53 Å, and lies on a site of Si, which in the perfect crystal has 4 neighbours at a mean 2.40 Å. The largest moments, in μB, are 4.10 on Mn, -0.19 on Ge and -0.19 on Ge.", "nearest_atoms_Å": ["Mn 0.00 0.00 0.00", "Ge 1.32 1.48 1.47", "Ge 1.32 -1.48 -1.47", "Ge -1.50 1.44 -1.44", "Ge -1.50 -1.45 1.44"]}, "Bader_charges_and_volumes_in_HSE06": "Mn +0.69 e and 17.1 Å³; the perfect host's Ge -0.29 e and 23.2 Å³; the perfect host's Si +0.29 e and 19.6 Å³", "elastic_dipole_eV": {"HSE06": [1.5, 4.8, 4.8, 4.0, 0.0, 0.0], "DD-r²SCAN": [0.5, 7.5, 0.5, 0.0, 0.0, 0.0], "r²SCAN": [-0.1, 6.7, -0.1, 0.0, 0.0, 0.0]}, "relaxation_volume_Å3": {"HSE06": 6.9, "DD-r²SCAN": 5.2, "r²SCAN": 4.1}, "slopes_of_the_formation_energy": {"meV_per_%_of_biaxial_strain": {"(0 0 1)": {"HSE06": -29, "DD-r²SCAN": -77, "r²SCAN": -67}, "(0 1 0)": {"HSE06": -29, "DD-r²SCAN": 43, "r²SCAN": 50}, "(1 0 0)": {"HSE06": -85, "DD-r²SCAN": -77, "r²SCAN": -67}}, "meV_per_%_of_strain_under_uniaxial_stress": {"[1 1 0], [1 -1 0]": {"HSE06": -14, "DD-r²SCAN": -37, "r²SCAN": -32}, "[1 0 -1], [1 0 1]": {"HSE06": -14, "DD-r²SCAN": 21, "r²SCAN": 24}, "[0 1 1]": {"HSE06": -83, "DD-r²SCAN": -37, "r²SCAN": -32}, "[0 1 -1]": {"HSE06": 1, "DD-r²SCAN": -37, "r²SCAN": -32}}}}, {"charge": -1, "net_spin_μB": 4, "structure_in_HSE06": {"point_group_within_0.04_Å": "3m", "in_words": "One Mn has 4 Ge at 2.47 to 2.54 Å, and lies on a site of Si, which in the perfect crystal has 4 neighbours at a mean 2.40 Å. The largest moments, in μB, are 4.26 on Mn and -0.19 on Ge.", "nearest_atoms_Å": ["Mn 0.00 0.00 0.00", "Ge 1.38 -1.38 -1.51", "Ge -1.51 -1.38 1.38", "Ge 1.38 1.51 1.38", "Ge -1.47 1.46 -1.46"]}, "Bader_charges_and_volumes_in_HSE06": "Mn +0.72 e and 16.7 Å³", "elastic_dipole_eV": {"HSE06": [4.0, 4.0, 4.0, 2.7, -2.7, 2.7], "DD-r²SCAN": [5.4, 5.4, -1.3, 0.0, 0.0, 0.0], "r²SCAN": [4.8, 4.8, -1.8, 0.0, 0.0, 0.0]}, "relaxation_volume_Å3": {"HSE06": 7.5, "DD-r²SCAN": 5.9, "r²SCAN": 5.0}, "relaxation_volume_with_the_Fermi_level_at_the_conduction_band_Å3": {"HSE06": 10.3, "DD-r²SCAN": 8.6, "r²SCAN": 7.8}, "slopes_of_the_formation_energy": {"meV_per_%_of_biaxial_strain": {"(0 0 1)": {"HSE06": -51, "DD-r²SCAN": -118, "r²SCAN": -109}, "(0 1 0), (1 0 0)": {"HSE06": -51, "DD-r²SCAN": -4, "r²SCAN": 4}}, "meV_per_%_of_strain_under_uniaxial_stress": {"[1 1 0]": {"HSE06": -53, "DD-r²SCAN": -57, "r²SCAN": -53}, "[1 -1 0]": {"HSE06": 4, "DD-r²SCAN": -57, "r²SCAN": -53}, "[1 0 -1], [0 1 1]": {"HSE06": -53, "DD-r²SCAN": -2, "r²SCAN": 2}, "[0 1 -1], [1 0 1]": {"HSE06": 4, "DD-r²SCAN": -2, "r²SCAN": 2}}}}, {"charge": -2, "net_spin_μB": 5, "structure_in_HSE06": {"point_group_within_0.04_Å": "-43m", "in_words": "One Mn has 4 Ge at 2.47 Å, and lies on a site of Si, which in the perfect crystal has 4 neighbours at a mean 2.40 Å. The largest moments, in μB, are 4.43 on Mn.", "nearest_atoms_Å": ["Mn 0.00 0.00 0.00", "Ge 1.43 -1.43 -1.42", "Ge -1.43 1.43 -1.42", "Ge -1.42 -1.43 1.43", "Ge 1.43 1.43 1.43"]}, "Bader_charges_and_volumes_in_HSE06": "Mn +0.74 e and 16.4 Å³", "elastic_dipole_eV": {"HSE06": [4.7, 4.7, 4.7, 0.0, 0.0, 0.0], "DD-r²SCAN": [4.2, 4.2, 4.2, 0.0, 0.0, 0.0], "r²SCAN": [3.6, 3.6, 3.6, 0.0, 0.0, 0.0]}, "relaxation_volume_Å3": {"HSE06": 8.8, "DD-r²SCAN": 7.8, "r²SCAN": 6.9}, "relaxation_volume_with_the_Fermi_level_at_the_conduction_band_Å3": {"HSE06": 14.5, "DD-r²SCAN": 13.1, "r²SCAN": 12.5}, "slopes_of_the_formation_energy": {"meV_per_%_of_biaxial_strain": {"(0 0 1), (0 1 0), (1 0 0)": {"HSE06": -61, "DD-r²SCAN": -55, "r²SCAN": -47}}, "meV_per_%_of_strain_under_uniaxial_stress": {"[1 1 0], [1 -1 0], [1 0 -1], [0 1 1], [0 1 -1], [1 0 1]": {"HSE06": -29, "DD-r²SCAN": -26, "r²SCAN": -23}}}}], "levels": [{"transition": "(0/-1)", "above_the_valence_band_eV": {"HSE06": 0.39, "DD-r²SCAN": 0.41, "r²SCAN": 0.32}, "growth_of_its_distance_from_the_valence_band_meV_per_GPa": {"HSE06": 3, "DD-r²SCAN": 4, "r²SCAN": 5}, "growth_of_its_distance_from_the_conduction_band_meV_per_GPa": {"HSE06": -21, "DD-r²SCAN": -21, "r²SCAN": -23}}, {"transition": "(-1/-2)", "above_the_valence_band_eV": {"HSE06": 0.68, "DD-r²SCAN": 0.72, "r²SCAN": 0.63}, "growth_of_its_distance_from_the_valence_band_meV_per_GPa": {"HSE06": 9, "DD-r²SCAN": 12, "r²SCAN": 12}, "growth_of_its_distance_from_the_conduction_band_meV_per_GPa": {"HSE06": -26, "DD-r²SCAN": -28, "r²SCAN": -30}}], "agreement_of_the_methods": "Each of the defect's volumes and slopes has 3 methods. Of the 23 that aren't close to zero, they differ on the sign of 6 (the biaxial slope for the charge 0 on (0 1 0), the uniaxial slope for the charge 0 on [1 0 -1], the uniaxial slope for the charge 0 on [0 1 -1] and the biaxial slope for the charge -1 on (0 1 0), among others), and their range is a median 38% of the largest size. They agree on the order of the charges' volumes.", "series_in_HSE06": {"hydrostatic_pressure": {"volume_change_%": [-1.5, 0.0, 1.5], "pressure_GPa": [1.32, 0.0, -1.23], "band_gap_eV": [1.074, 1.096, 1.118], "charge_0": {"change_in_formation_energy_meV": [54, 0, -56], "mean_distance_from_Mn_to_its_4_nearest_Ge_Å": [2.485, 2.501, 2.517]}, "charge_-1": {"change_in_formation_energy_meV": [59, 0, -61], "mean_distance_from_Mn_to_its_4_nearest_Ge_Å": [2.469, 2.483, 2.498]}, "charge_-2": {"change_in_formation_energy_meV": [70, 0, -72], "mean_distance_from_Mn_to_its_4_nearest_Ge_Å": [2.455, 2.468, 2.481]}, "(0/-1)_above_the_valence_band_eV": [0.394, 0.39, 0.385], "(-1/-2)_above_the_valence_band_eV": [0.69, 0.679, 0.667]}, "biaxial_strain_on_(0 0 1)_unless_another_is_named": {"strain_%": [-2.0, -1.0, 0.0, 1.0, 2.0], "stress_GPa": [-3.53, -1.71, 0.0, 1.6, 3.09], "volume_change_per_unit_strain": 1.29, "band_gap_eV": [0.855, 0.977, 1.096, 0.923, 0.755], "rise_of_the_valence_top_beyond_its_mean_slope_meV": [99, 47, 0, 88, 174], "what_spin–orbit_coupling_would_add_to_that_rise_meV": [1, 0, 0, -29, -40], "charge_0": {"plane": ["(0 0 1)", "(0 0 1)", null, "(1 0 0)", "(1 0 0)"], "change_in_formation_energy_meV": [-120, -46, 0, -91, -193], "mean_distance_from_Mn_to_its_4_nearest_Ge_Å": [2.464, 2.48, 2.501, 2.514, 2.527]}, "charge_-1": {"change_in_formation_energy_meV": [-113, -45, 0, -213, -428], "mean_distance_from_Mn_to_its_4_nearest_Ge_Å": [2.455, 2.468, 2.483, 2.488, 2.498]}, "charge_-2": {"change_in_formation_energy_meV": [-98, -39, 0, -243, -490], "mean_distance_from_Mn_to_its_4_nearest_Ge_Å": [2.446, 2.456, 2.468, 2.479, 2.491]}, "(0/-1)_above_the_valence_band_eV": [0.397, 0.391, 0.39, 0.268, 0.155], "(-1/-2)_above_the_valence_band_eV": [0.693, 0.684, 0.679, 0.649, 0.617]}, "uniaxial_stress_along_[1 1 0]_unless_another_is_named": {"strain_%": [-1.0, 0.0, 1.0], "stress_GPa": [-1.62, 0.0, 1.55], "volume_change_per_unit_strain": 0.62, "band_gap_eV": [0.991, 1.096, 1.006], "rise_of_the_valence_top_beyond_its_mean_slope_meV": [71, 0, 42], "what_spin–orbit_coupling_would_add_to_that_rise_meV": [-24, 0, -8], "charge_0": {"direction": ["[0 1 -1]", null, "[0 1 1]"], "change_in_formation_energy_meV": [-7, 0, -84], "mean_distance_from_Mn_to_its_4_nearest_Ge_Å": [2.494, 2.501, 2.506]}, "charge_-1": {"direction": ["[1 -1 0]", null, "[1 1 0]"], "change_in_formation_energy_meV": [-117, 0, -101], "mean_distance_from_Mn_to_its_4_nearest_Ge_Å": [2.474, 2.483, 2.482]}, "charge_-2": {"change_in_formation_energy_meV": [-116, 0, -116], "mean_distance_from_Mn_to_its_4_nearest_Ge_Å": [2.463, 2.468, 2.473]}, "(0/-1)_above_the_valence_band_eV": [0.28, 0.39, 0.372], "(-1/-2)_above_the_valence_band_eV": [0.68, 0.679, 0.664]}}, "run_times": ["HSE06 relaxation and search for lower states of the perfect supercell, in the DFT code (256 atoms): 55 s on one H200.", "HSE06 relaxation and search for lower states, in the DFT code, 4 runs (256 atoms): 70 to 148 s each on one H200.", "HSE06 relaxations and searches for lower states under strain of the perfect supercell, in the DFT code, 6 runs (256 atoms): 92 to 180 s each on one H200.", "HSE06 relaxations and searches for lower states under strain of the perfect supercell, in the DFT code (256 atoms): 103 s on one H100.", "HSE06 relaxations and searches for lower states under strain, in the DFT code, 2 runs (256 atoms): 530 to 613 s each on one H200.", "HSE06 relaxation and search for lower states, in the DFT code (256 atoms): 167 s on one H100.", "HSE06 relaxations and searches for lower states under strain, in the DFT code (256 atoms): 465 s on one H100.", "DD-r²SCAN relaxation and search for lower states of the perfect supercell, in the DFT code (256 atoms): 102 s on one H200.", "DD-r²SCAN relaxation and search for lower states, in the DFT code, 3 runs (256 atoms): 107 to 289 s each on one H200.", "r²SCAN relaxation and search for lower states of the perfect supercell, in the DFT code (256 atoms): 176 s on 32 vCPUs (AMD EPYC).", "r²SCAN relaxation and search for lower states, in the DFT code, 3 runs (256 atoms): 597 to 1,395 s each on 32 vCPUs (AMD EPYC)."]}